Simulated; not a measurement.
{"reaction": "SiBr4 + SiH2Cl2 → SiHBr3 + SiHBrCl2", "what": "Exchange of ligands in the gas: Br on Si changes places with H on the Si of SiH2Cl2.", "about": "One reaction of two uncharged molecules in the gas. The first is a precursor for atomic layer or chemical vapour deposition, a fragment of one or the product of its earlier exchanges, and the other a co-reactant, etchant, by-product or radical that it may meet. Such reactions run where doses overlap, and are only analogues of those on a surface. The reaction was listed by rule, so the same pair may react faster in another way, and its molecules may never have been made. Each is taken as a monomer, though some, such as BH3 and many of Al's, dimerise. Formulas show which atoms are joined, and no multiple bonds.", "method": {"program": "PySCF 2.15.1, in Gaussian basis sets with density fitting. Elements beyond Kr have scalar-relativistic core potentials, and lighter ones no relativity.", "search": "The learned potential OrbMol-v2 searched each molecule's shapes, conformers and spins. It sought the path from random guesses with the bonds half made, and by drawing the free molecules together, and followed each saddle down on both sides. Isomers of one complex are taken to interconvert freely.", "structures": "The lowest few forms of each molecule and the lowest path's saddles were relaxed in ωB97X-D3(BJ), in def2-TZVP with def2-SVP on C and H. So were that path's intermediates, and the reactants' complex and the deepest one where the potential binds them by over 34 kJ/mol, in one whole spin. That functional also gave the harmonic vibrations (by finite differences), the dipoles, the Mayer bond orders and the Hirshfeld charges, whose free atoms are spherical, spin-restricted Hartree–Fock ones.", "energies": "Single points on those structures in def2-TZVPD, with no counterpoise correction. ωB97M-V is the main method, and each molecule has the spin that is lowest in it. Open shells are unrestricted, and so is a singlet saddle, pair's complex or molecule with a partly filled d shell, where ωB97X-D3(BJ) finds that lower. Those states were tested for stability only in that functional, from which the others start. The d⁰ molecules of Cr, Ru and Os were tested too, unless a doubt says otherwise, but are taken as open shells only where all four functionals prefer that by 8 kJ/mol or more, since exact exchange favours it. Other singlet molecules are restricted and untested. r²SCAN has no exact exchange, and usually puts barriers too low. Spin–orbit coupling is left out, but for the levels of free O, OH and halogen atoms, which are from separate first-order PBE0 runs in our DFT code.", "CCSD(T)": "On restricted Hartree–Fock orbitals with a frozen core, in def2-TZVPP, plus MP2's change on going to def2-QZVPP. It isn't extrapolated to a complete basis. Transition metals' outer s and p shells, and the d shells of Ga to Br and In to I, are correlated in these valence bases with no counterpoise correction, which overbinds their saddles and complexes (by up to 26 kJ/mol, or 39%, in a few tests in MP2).", "thermal_terms": "Ideal gases at 1 bar, of rigid rotors with unscaled harmonic vibrations, each in one conformer. The entropy of modes under about 100 cm⁻¹ is damped by Grimme's formula. All the methods share these terms.", "rates": "Transition-state theory from the free reactants over each saddle, with Eckart's tunnelling. That is in series with their meeting, as hard spheres 5 Å across, and with the products' parting, by detailed balance with such a meeting (or for a single product, with its falling apart at kT/h). They're forward rates, in the limit of high pressure, with any complex in a steady state. An error of 10 kJ/mol changes one eightfold at 300 °C. The shared entropies' error can be tenfold too, and isn't in the spread."}, "known_errors": ["Against measurements on small molecules, ωB97M-V missed three of our five marks. Its reaction enthalpies are off by 7 kJ/mol on average (8%) in 27 cases with no transition metal, which passed, and by 20 (24%) in 14 with one, which missed. Its 16 rates of abstraction are off threefold on average, which passed. Its 12 other rates are off twentyfold, and their changes between like cases by 106%, which missed. The worst are its only two of transition metals: Ti(NMe2)4 with NH3 is ten million times too slow, for no known reason, and Fe(CO)4 with H2, which changes spin, 20,000 times too fast. Its 20 activation energies are off by 7 kJ/mol (42%), which missed. In that order CCSD(T), which lacks that Ti case, is off by 6%, 16%, elevenfold, eightfold and 21%. Four more cases have no calculated rate. Nearly all the rates are of silanes and germanes, and none is of Mo, W, Ru, Rh or Ir, nor of an exchange between centres, a silylation, an addition to an oxo or a transfer of O.", "In 47 random cases with a rate, most of them small, a separate search from other random starts gave one over ten times higher in 1 (2%), by 300,000 times, and over ten times lower in 2.", "DFT refines only the potential's lowest saddle for a stage, unless that fails. "], "molecules": {"SiBr4": {"spin": "singlet", "reacting_bonds": ["Si–Br 2.18 Å, order 1.26"], "charges_e": ["Si +0.25"], "dipole_D": 0.01, "symmetry_number": 12}, "SiH2Cl2": {"spin": "singlet", "reacting_bonds": ["Si–H 1.47 Å, order 0.94"], "charges_e": ["Si +0.35"], "dipole_D": 1.23, "symmetry_number": 2}, "SiHBr3": {"spin": "singlet", "reacting_bonds": ["Si–H 1.47 Å, order 0.94"], "charges_e": ["Si +0.28"], "dipole_D": 0.7, "symmetry_number": 3}, "SiHBrCl2": {"spin": "singlet", "reacting_bonds": ["Si–Br 2.19 Å, order 1.21"], "charges_e": ["Si +0.33"], "dipole_D": 0.79, "symmetry_number": 1}}, "reaction_enthalpy_at_298_K_kJ_mol": {"ωB97M-V": -7.7, "PW6B95-D3(BJ)": -7.2, "PBE0-D3(BJ)": -7.9, "r²SCAN-D4": -9.1, "CCSD(T)": -7.7, "range": "1.9 kJ/mol, of values near zero", "signs": "agree"}, "of_which_zero_point_kJ_mol": 1.5, "reaction_entropy_at_298_K_J_mol_K": 21.3, "ωB97M-V_reaction_free_energy_at_1_bar_kJ_mol": {"100 °C": -15.9, "200 °C": -18.4, "300 °C": -21.0, "400 °C": -23.6}, "paths": [{"whole_spin": "singlet", "tries": 192, "path": "The lowest found. A lower one may exist.", "stages": [{"saddle_between": "the reactants' complex and the products' complex, by descents in DFT", "imaginary_mode_cm-1": "113i", "enthalpy_over_the_free_reactants_at_298_K_kJ_mol": {"ωB97M-V": 180.2, "PW6B95-D3(BJ)": 163.9, "PBE0-D3(BJ)": 158.3, "r²SCAN-D4": 165.7, "CCSD(T)": 184.3, "range": "26.0 kJ/mol, 15% of their mean size", "signs": "agree"}, "of_which_zero_point_kJ_mol": 3.4, "entropy_at_298_K_J_mol_K": -167.7, "parting": ["Si–Br 2.32 Å, order 0.86", "Si–H 1.61 Å, order 0.50"], "forming": ["Si–H 1.69 Å, order 0.42", "Si–Br 2.48 Å, order 0.64"], "other_bonds_between_the_two": ["Si–Si 3.00 Å, order 0.14"], "charge_on_the_first_reactants_atoms_e": 0.09, "structure_Å": "Br 0.00 0.00 0.00; Si -0.85 -1.80 -1.20; Br 0.09 -1.17 -3.13; Br -2.98 -1.67 -1.73; Br 0.12 -3.74 -0.88; Cl -0.85 0.28 3.08; Si -1.44 -1.14 1.67; H -2.84 -0.78 1.43; H -1.44 -2.06 0.36; Cl -0.97 -2.85 2.69"}]}], "rates": {"°C": [100, 200, 300, 400], "log10_rate_constant_cm3_per_molecule_and_s": {"ωB97M-V": [-40.5, -35.1, -31.6, -29.1], "PW6B95-D3(BJ)": [-38.2, -33.3, -30.1, -27.8], "PBE0-D3(BJ)": [-37.4, -32.7, -29.6, -27.4], "r²SCAN-D4": [-38.5, -33.5, -30.2, -27.9], "CCSD(T)": [-41.1, -35.6, -31.9, -29.4], "range": [3.7, 2.9, 2.3, 2.0]}, "ωB97M-V_log10_chance_per_collision": [-30.9, -25.6, -22.1, -19.6], "ωB97M-V_limited_at_300_°C_by": "a saddle", "ωB97M-V_tunnelling_factor_at_the_highest_saddle": [1.0, 1.0, 1.0, 1.0]}, "run_times": ["search over shapes, conformers and spins, with the learned potential OrbMol-v2, 4 runs (5 atoms): 13 to 17 s each on 4 vCPUs (AMD EPYC, Intel Xeon).", "ωB97X-D3(BJ) relaxations and vibrations, and single points in four functionals, in PySCF, 3 runs (5 atoms): 123 to 312 s each on 8 vCPUs (AMD EPYC, Intel Xeon).", "ωB97X-D3(BJ) relaxations and vibrations, and single points in four functionals, in PySCF (5 atoms): 66 s on 4 vCPUs (AMD EPYC).", "search for a reaction's path, with the learned potential OrbMol-v2, 2 runs (10 atoms): 221 to 241 s each on 16 vCPUs (AMD EPYC).", "ωB97X-D3(BJ) saddle search and vibrations, and single points in four functionals, in PySCF (10 atoms): 3,635 s on 16 vCPUs (AMD EPYC).", "CCSD(T) in a triple-zeta basis, and MP2 in that and a quadruple-zeta one, in PySCF (10 atoms): 4,977 s on 32 vCPUs (AMD EPYC).", "CCSD(T) in a triple-zeta basis, and MP2 in that and a quadruple-zeta one, in PySCF (5 atoms): 351 s on 16 vCPUs (AMD EPYC).", "CCSD(T) in a triple-zeta basis, and MP2 in that and a quadruple-zeta one, in PySCF (5 atoms): 63 s on 4 vCPUs (AMD EPYC).", "CCSD(T) in a triple-zeta basis, and MP2 in that and a quadruple-zeta one, in PySCF, 2 runs (5 atoms): 159 to 291 s each on 8 vCPUs (AMD EPYC, Intel Xeon)."]}